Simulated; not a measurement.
{"material": "amorphous As₅₃Te₂₉.₆Se₁₇.₄", "family": "chalcogenide glasses", "design": {"Ge": 0, "As": 53, "Sb": 0, "Si": 0, "Ga": 0, "chalcogens": {"Te": 63, "Se": 37}}, "nominal_atomic_percent": {"As": 53, "Te": 29.61, "Se": 17.39}, "method": "One small cell of this glass, which a learned potential quenched from the melt. r²SCAN-D3 in the DFT code relaxed the atoms without spin, in a cell whose volume the potential had set, and HSE06 was run on the result. A gap lies between a cell's highest filled and lowest empty levels at Γ. The gap without tail states leaves about four orbitals per hundred atoms out of each band. The formation energy is from the elements' crystals, with no correction. The quench is many orders of magnitude faster than any real melt's, and the glass has no hydrogen or pores, so a deposited film may be denser or lighter. This composition may crystallise or unmix when it is really melted. In tests r²SCAN-D3 lowered the potential's resting cells by 20 to 75 meV/atom, so the potential's structures are approximate.", "check_against_measurements": "None of these values has been checked against measurements.", "atoms_in_the_cell": {"As": 42, "Se": 14, "Te": 23}, "shows_crystalline_order": false, "formation_energy_ev_per_atom": 0.08, "r2scan_gap_ev": 0.703, "r2scan_gap_without_tail_states_ev": 1.243, "hse06_gap_ev": 1.017, "hse06_gap_without_tail_states_ev": 1.619, "relaxation": {"converged": true, "steps": 21, "energy_change_ev": -2.527, "largest_force_left_ev_per_angstrom": 0.051}, "structure_from_the_learned_potential": {"cubic_cell_side_angstrom": 13.454, "positions_angstrom": {"As": [[4.941, 1.198, 7.195], [12.153, 10.89, 1.612], [8.819, 11.61, 1.204], [3.727, 3.341, 0.803], [7.942, 0.776, 3.579], [3.976, 5.174, 11.023], [4.25, 1.121, 3.509], [7.068, 6.894, 6.462], [10.792, 7.32, 5.211], [10.434, 5.419, 2.687], [11.259, 0.163, 5.708], [10.883, 12.083, 13.279], [0.017, 12.992, 2.935], [10.382, 0.752, 10.862], [6.663, 0.336, 8.768], [13.448, 8.338, 3.738], [8.288, 1.649, 11.898], [2.083, 4.473, 3.838], [9.113, 0.767, 6.853], [0.249, 9.125, 12.384], [2.377, 8.594, 11.225], [3.089, 10.971, 11.468], [10.389, 10.342, 11.546], [7.151, 9.39, 6.403], [3.918, 3.243, 9.42], [9.54, 7.213, 8.831], [12.59, 10.156, 10.416], [5.254, 8.522, 9.479], [9.853, 6.532, 12.521], [5.573, 10.077, 13.349], [3.449, 12.799, 1.923], [7.428, 2.504, 9.702], [1.989, 2.155, 10.617], [5.873, 6.28, 8.576], [8.436, 2.562, 5.271], [13.441, 12.381, 11.097], [4.695, 9.237, 5.756], [0.931, 1.514, 4.605], [1.17, 11.333, 13.018], [2.05, 11.736, 3.698], [8.936, 3.874, 1.396], [11.059, 7.309, 1.141]], "Se": [[1.203, 0.593, 1.166], [6.205, 1.794, 2.256], [0.004, 3.011, 9.538], [7.807, 5.948, 9.974], [10.241, 10.892, 3.061], [5.152, 6.976, 5.009], [2.895, 4.368, 7.548], [3.526, 8.812, 7.818], [8.874, 6.922, 3.791], [5.089, 0.02, 10.559], [3.74, 5.27, 2.271], [12.563, 13.129, 7.677], [7.086, 9.89, 8.731], [1.868, 11.974, 9.644]], "Te": [[13.264, 10.102, 5.729], [10.352, 5.434, 7.019], [8.032, 9.198, 0.383], [9.596, 12.026, 9.658], [5.686, 4.064, 12.647], [5.365, 12.907, 5.263], [10.0, 1.578, 2.098], [9.929, 2.479, 8.778], [1.284, 6.585, 5.243], [6.122, 3.349, 6.229], [3.949, 7.906, 13.225], [1.883, 4.15, 12.413], [2.075, 9.422, 2.498], [10.65, 9.595, 6.57], [11.554, 6.754, 10.518], [1.493, 0.223, 6.835], [5.494, 10.899, 2.398], [10.417, 3.976, 12.685], [0.796, 5.295, 8.71], [13.441, 4.062, 2.262], [6.767, 12.967, 12.427], [0.076, 6.468, 0.819], [12.156, 2.608, 5.388]]}}, "structure_relaxed_by_dft": {"cubic_cell_side_angstrom": 13.454, "positions_angstrom": {"As": [[5.323, 1.1, 6.95], [11.49, 12.135, 1.737], [8.181, 11.115, 1.355], [3.963, 3.162, 0.519], [8.478, 0.596, 3.419], [3.948, 5.122, 10.735], [4.77, 0.767, 3.487], [6.92, 6.673, 6.303], [10.783, 7.125, 5.235], [10.684, 5.647, 2.535], [11.65, 0.426, 5.91], [10.063, 11.8, 13.233], [0.595, 13.385, 3.606], [10.054, 0.271, 11.654], [6.846, 0.216, 8.732], [13.192, 8.413, 3.615], [7.931, 1.643, 12.11], [1.797, 4.308, 3.356], [9.381, 0.931, 6.837], [0.177, 9.385, 12.576], [2.444, 9.176, 11.543], [2.864, 11.45, 12.389], [10.292, 10.037, 11.511], [6.709, 9.143, 5.873], [3.858, 3.281, 9.041], [9.572, 7.216, 8.717], [12.536, 10.33, 10.566], [5.341, 8.724, 9.287], [9.972, 6.386, 12.385], [5.386, 9.723, 13.381], [3.682, 12.487, 2.093], [7.399, 2.411, 9.788], [1.871, 2.104, 10.044], [5.9, 6.424, 8.588], [8.85, 2.559, 5.009], [13.206, 12.59, 11.259], [4.233, 8.857, 5.593], [1.513, 1.64, 5.206], [0.589, 11.658, 0.075], [2.378, 11.672, 4.014], [9.207, 4.075, 1.341], [11.134, 7.467, 0.864]], "Se": [[1.58, 1.117, 1.824], [6.658, 1.412, 2.07], [13.43, 3.368, 9.357], [7.8, 6.212, 10.051], [9.943, 10.698, 2.965], [4.82, 6.568, 5.089], [2.782, 4.654, 7.418], [3.455, 9.031, 7.861], [8.894, 6.849, 3.752], [4.929, 13.263, 10.142], [3.797, 4.96, 2.108], [12.653, 13.368, 8.071], [6.938, 10.023, 8.042], [1.874, 11.958, 10.22]], "Te": [[13.26, 9.85, 5.835], [10.347, 5.308, 7.089], [7.756, 8.686, 0.492], [9.253, 11.883, 9.94], [5.82, 4.279, 12.431], [6.016, 12.695, 5.236], [10.4, 1.395, 1.785], [9.937, 2.355, 8.981], [1.145, 6.454, 4.775], [6.481, 3.205, 5.872], [3.788, 7.675, 13.305], [2.056, 3.99, 12.257], [1.739, 9.669, 2.41], [10.591, 9.454, 6.497], [11.608, 6.957, 10.424], [1.685, 0.331, 7.534], [5.297, 10.359, 2.499], [10.696, 3.918, 12.681], [1.013, 5.69, 8.933], [13.381, 4.061, 1.494], [5.98, 13.396, 12.489], [0.14, 6.712, 0.464], [12.659, 2.809, 5.524]]}}, "run_times": ["a learned potential's quench at 0.5 K/ps in LAMMPS, 4 melts to a run, 4 runs (400 atoms): 6,664 to 7,097 s each on 4 vCPUs (AMD EPYC).", "a learned potential's quench of 6 small cells in LAMMPS (80 atoms): 244 s on 4 vCPUs (AMD EPYC).", "r²SCAN-D3 relaxation, 6 runs (79 to 80 atoms): 168 to 362 s each on 16 vCPUs (AMD EPYC).", "r²SCAN-D3 single point, 6 runs (79 to 80 atoms): 10 to 21 s each on 16 vCPUs (AMD EPYC, Intel Xeon).", "HSE06 single point, 6 runs (79 to 80 atoms): 39 to 60 s each on 16 vCPUs (AMD EPYC, Intel Xeon)."]}